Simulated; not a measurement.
{"formula": "Sc3Sn5", "space_group": "Fddd", "property": "Bader charges", "method": {"name": "r²SCAN, with Bader's analysis of the density", "program": "our DFT code", "known_error": "In our tests on over 100 crystals, our DFT code's and VASP's mean charges of an element differed by 0.01 e in the median, and by about 0.3 e at most, in perchlorates, where our DFT code's match a calculation with all the electrons."}, "notes": ["Sites are numbered by element in the order of the structure's list, and are given only where an element's atoms differ by 0.05 e or more.", "A Bader charge is not an oxidation state: in a salt it's usually smaller, and in an alloy it also counts how the atoms share the space.", "Our own script averages the atoms' charges, and gives any maximum of the density on a bond between two like atoms of a non-metal or metalloid to those atoms.", "Electrons between the atoms, as in an electride, count as an atom's unless the density has a maximum there.", "The values leave out spin–orbit coupling."], "values": {"mean_charges_e": {"Sc": 1.45, "Sn": -0.87}, "charges_of_unlike_sites_e": {"Sn1": -0.74, "Sn2": -0.91}, "mean_basin_volumes_Å3": {"Sc": 13.6, "Sn": 31.3}}, "structure": {"origin_choice": 2, "cell": {"a": 5.905, "b": 15.385, "c": 17.345}, "sites": [["Sc", "8a", 0.125, 0.125, 0.125], ["Sc", "16g", 0.125, 0.125, 0.453], ["Sn", "8b", 0.125, 0.125, 0.625], ["Sn", "32h", 0.0774, 0.0315, 0.2995]], "relaxed_in": "r²SCAN", "starting_structure": "a guess, made by putting other elements into a known structure and scaling its cell"}, "ground_state": {"method": "r²SCAN", "program": "our DFT code", "energy_above_hull_meV_per_atom": 144, "magnetic_order": "none"}, "notes_on_the_results": {"notes": ["The remaining notes are on the crystal's structure and ground state.", "The crystal's relaxation began in space group Fdd2 with 16 atoms in the primitive cell, and ended within 0.03 Å of the higher symmetry of space group Fddd."]}, "run_times": {"this_property": ["Our DFT code, r²SCAN single point with Bader charges (16 atoms, 324 k-points): 56 s on 16 vCPUs (Intel Xeon)."]}}